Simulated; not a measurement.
{"property": "segregation of a dopant, solute or vacancy to a planar fault", "host": "Cu", "host_structure": "fcc", "fault": "extrinsic stacking fault on (1 1 1)", "guest": "interstitial F", "series": ["Interstitials at the extrinsic stacking fault on (1 1 1) in fcc Cu"], "definition": "A segregation energy is that of the cell with the guest at a site, less that with it at the reference, 13.0 Å from the fault's middle. A negative one means that the fault binds the guest.", "method": "r²SCAN, with plane waves and PAW, in a fixed periodic cell of 156 sites, in which the faults lie 27 Å apart and the guest 8.8 Å from its images. The learned potential PET-MAD, which knows no charge, relaxed 12 starts, in the empty spheres near the fault and far from it. r²SCAN relaxed every atom from 6 starts, among them the potential's lowest forms, keeping each start's symmetry. The plane waves faded out smoothly about a cutoff of 570 eV, with Gaussian smearing of 0.2 eV, and energies are taken to zero width. It was relaxed on 4×4×1 k-points, and its energy is on 7×7×2. The DFT code's search for lower electronic states ran on each final structure, on the coarser mesh, and included magnetic ones. PBEsol and RPBE repeated the main sites as single points on r²SCAN's structures, at 510 and 510 eV. The structures were scaled by 0.997 for PBEsol and 1.027 for RPBE, which brings the pure host to that functional's own volume. There is no spin–orbit coupling, and no vibration or temperature. Neighbours are listed out to 3.08 Å, or to 1.22 times the nearest one's distance if that is more.", "known_errors": "These segregation energies haven't been checked against measurements. Wider or longer cells, or denser k-meshes, moved the energies of ten substitutional solutes in nonmagnetic elemental metals by 0.005 eV (5%) on average, and at most by 0.02. Larger cells weren't tried in compounds. A search with three times the starts and no symmetry changed one of 13 cases drawn at random, none of them an interstitial, by over 0.01 eV. That was Ni in TiN, by 0.06, which can leave its site in several directions. A metal's expansion is an estimate, corrected by the finer mesh's stress and a guessed stiffness, and can differ by 0.05 Å from its relaxed structure's.", "segregation_energy_on_the_lowest_site_found_in_the_fault's_own_layers_eV": {"r2SCAN": -0.157, "PBEsol": -0.137, "RPBE": -0.113}, "agreement": "The methods agree on the sign. They span 0.044, or 32% of their mean size.", "sites": [{"height_ang": -0.59, "segregation_energy_eV": {"r2SCAN": -0.056}, "r2SCAN": {"neighbours_ang": "1 Cu at 1.918, 3 Cu at 1.931, 9 Cu at 2.964", "bader_charge_e": -0.76, "segregation_on_the_coarser_mesh_eV": -0.076}}, {"height_ang": 1.14, "segregation_energy_eV": {"r2SCAN": -0.157, "PBEsol": -0.137, "RPBE": -0.113}, "r2SCAN": {"neighbours_ang": "3 Cu at 2.027, 3 Cu at 2.091, 3 Cu at 3.056", "bader_charge_e": -0.8, "segregation_on_the_coarser_mesh_eV": -0.162}}, {"height_ang": -2.45, "segregation_energy_eV": {"r2SCAN": 0.032}, "r2SCAN": {"neighbours_ang": "3 Cu at 1.924, 1 Cu at 1.995, 1 Cu at 2.537, 3 Cu at 2.928, 6 Cu at 3.076", "bader_charge_e": -0.77, "segregation_on_the_coarser_mesh_eV": 0.029}}, {"height_ang": -2.99, "segregation_energy_eV": {"r2SCAN": -0.141}, "r2SCAN": {"neighbours_ang": "3 Cu at 2.025, 3 Cu at 2.094, 3 Cu at 3.054", "bader_charge_e": -0.8, "segregation_on_the_coarser_mesh_eV": -0.156}}, {"height_ang": 12.98, "role": "the reference", "stands_at_eV": 0.0, "r2SCAN": {"neighbours_ang": "1 Cu at 1.916, 3 Cu at 1.931, 6 Cu at 2.961, 3 Cu at 2.969", "bader_charge_e": -0.76}}, {"height_ang": 13.42, "segregation_energy_eV": {"r2SCAN": 0.008}, "r2SCAN": {"neighbours_ang": "6 Cu at 2.055", "bader_charge_e": -0.8, "segregation_on_the_coarser_mesh_eV": 0.003}}], "relaxation_volume_at_the_reference_from_the_cell's_pressure_r2SCAN_ang3": 16.4, "clean_fault_r2SCAN": {"energy_mJ_per_m2": 52.7, "expansion_along_the_normal_ang": 0.01, "volume_for_each_site_ang3": 11.43}, "perfect_crystal_r2SCAN": {"space_group": "Fm-3m (225)", "unstrained_cell_to_which_the_indices_refer": {"a_ang": 3.576, "b_ang": 3.576, "c_ang": 3.576, "alpha": 90.0, "beta": 90.0, "gamma": 90.0}, "bulk_modulus_at_fixed_shape_and_sites_GPa": 162}, "structures_r2SCAN": {"about": "The atoms are those nearest the guest, in Å from it, with z along the fault's normal.", "cell_ang": [[7.585, -4.379, 0.0], [0.0, 8.759, 0.0], [0.0, 0.0, 26.848]], "at_a_height_of_1.14_ang": ["F 0.000 0.000 0.000", "Cu -1.459 -0.843 1.127", "Cu 0.000 1.685 1.127", "Cu 1.459 -0.843 1.127", "Cu 1.403 0.810 -1.321", "Cu 0.000 -1.620 -1.321", "Cu -1.403 0.810 -1.321", "Cu 2.522 1.456 0.927", "Cu 0.000 -2.912 0.927", "Cu -2.522 1.456 0.927", "Cu -2.533 -1.462 -1.152", "Cu 2.533 -1.462 -1.152", "Cu 0.000 2.925 -1.152", "Cu 0.000 0.000 -3.268", "Cu 1.266 0.731 3.064", "Cu 0.000 -1.461 3.064", "Cu -1.266 0.731 3.064", "Cu -1.274 3.695 0.933", "Cu 2.563 -2.951 0.933", "Cu 1.278 -3.665 -1.155", "Cu -2.535 2.940 -1.155", "Cu 1.257 2.218 -3.274", "Cu 2.550 -0.021 -3.274", "Cu -1.293 -2.198 -3.274", "Cu 1.293 -2.198 -3.274", "Cu -2.550 -0.021 -3.274", "Cu -1.257 2.218 -3.274", "Cu -2.581 -1.490 3.092", "Cu 2.581 -1.490 3.092", "Cu 0.000 2.981 3.092"], "at_the_reference": ["F 0.000 0.000 0.000", "Cu 0.000 0.000 1.916", "Cu 1.538 0.888 -0.759", "Cu 0.000 -1.776 -0.759", "Cu -1.538 0.888 -0.759", "Cu 1.276 2.207 1.505", "Cu 2.550 0.001 1.505", "Cu -1.274 -2.209 1.505", "Cu 1.274 -2.209 1.505", "Cu -2.550 0.001 1.505", "Cu -1.276 2.207 1.505", "Cu -2.518 -1.454 -0.600", "Cu 2.518 -1.454 -0.600", "Cu 0.000 2.908 -0.600", "Cu -1.267 -0.731 -2.721", "Cu 1.267 -0.731 -2.721", "Cu 0.000 1.463 -2.721", "Cu -1.324 -0.764 3.673", "Cu 1.324 -0.764 3.673", "Cu 0.000 1.529 3.673", "Cu 1.281 -3.723 -0.587", "Cu -2.584 2.971 -0.587", "Cu 2.591 1.496 -2.762", "Cu 0.000 -2.991 -2.762", "Cu -2.591 1.496 -2.762", "Cu 2.514 1.452 3.564", "Cu 0.000 -2.903 3.564", "Cu -2.514 1.452 3.564", "Cu -3.788 -2.187 1.489", "Cu 0.000 4.373 1.489"]}, "run_times": ["r²SCAN relaxation of the perfect crystal, in the DFT code (1 atoms): 12 s on 8 vCPUs (AMD EPYC).", "r²SCAN relaxation of a fault, with single points of it and of the perfect crystal, in the DFT code (13 atoms): 270 s on 16 vCPUs (AMD EPYC).", "a search of a guest's sites and forms on the learned potential PET-MAD (156 atoms): 83 s on 16 vCPUs (AMD EPYC).", "r²SCAN runs of the wide cell without a guest, in the DFT code, 2 runs (156 atoms): 134 to 492 s each on 16 vCPUs (Intel Xeon, Intel Xeon 6975P-C).", "r²SCAN relaxation and single point of a guest at one site, in the DFT code, 5 runs (157 atoms): 1,678 to 3,622 s each on 16 vCPUs (AMD EPYC, Intel Xeon).", "r²SCAN relaxation and single point of a guest at one site, in the DFT code (157 atoms): 3,112 s on 32 vCPUs (Intel Xeon).", "PBEsol search for the perfect crystal's volume, in the DFT code (1 atoms): 4 s on 8 vCPUs (AMD EPYC).", "PBEsol single points on r²SCAN's structures, in the DFT code, 2 runs (157 atoms): 678 to 1,084 s each on 16 vCPUs (Intel Xeon, Intel Xeon Platinum 8488C).", "RPBE search for the perfect crystal's volume, in the DFT code (1 atoms): 6 s on 8 vCPUs (AMD EPYC).", "RPBE single points on r²SCAN's structures, in the DFT code, 2 runs (157 atoms): 715 to 741 s each on 16 vCPUs (Intel Xeon 6975P-C)."]}